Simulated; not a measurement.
{"series": "Covers on the 1.17 nm (010) film of NiSi (MnP type)", "what_changes": "the element on its upper face, at 3.5 atoms per nm²", "about": "These values are gathered from the members' own records, and the series may have further members that aren't given here. A pair of members is compared in the methods that have both. The methods disagree on it if two put it in opposite orders, each by more than any stated margin, and it's otherwise too close to tell if one is within that margin. Signs are counted likewise. A percentage is null where the mean size is within the margin. Agreement between methods doesn't show that they're right.", "quantities": [{"quantity": "the change in the ballistic conductance along [100], in % of the bare film's", "methods_and_checks": ["Plane-wave DFT in VASP, for perfect, free-standing cuts through the crystal, relaxed in r²SCAN, and scaled to each other method's lattice. The cover has one atom in each repeat of the bare film, or 3.5 per nm². It's perfectly ordered, so it changes the bands but scatters nothing. Its atoms lie 5.1 Å apart, in rows that are 5.6 Å apart and run at 0° to [100] and 90° to [001]. Sizes are nominal. The ballistic conductance counts the open channels at 300 K, and isn't a resistivity. It hasn't been checked against measurements."], "members": [{"member": "Cl", "r²SCAN": -14.0, "PBEsol": -14.0, "RPBE": -15.0}, {"member": "F", "r²SCAN": -13.0, "PBEsol": -13.0, "RPBE": -14.0}, {"member": "H", "r²SCAN": -16.0, "PBEsol": -16.0, "RPBE": -16.0}, {"member": "N", "r²SCAN": -25.0, "PBEsol": -25.0, "RPBE": -25.0}, {"member": "O", "r²SCAN": -22.0, "PBEsol": -21.0, "RPBE": -22.0}], "agreement": {"margin": 3.0, "all methods": {"on_each_member's_sign": {"agree": 5, "disagree": 0}, "on_each_pair's_order": {"agree": 6, "disagree": 0, "too_close_to_tell": 4}}, "PBEsol against r²SCAN": {"on_each_member's_sign": {"agree": 5, "disagree": 0}, "on_each_pair's_order": {"agree": 6, "disagree": 0, "too_close_to_tell": 4}, "mean_difference": 0.2, "mean_absolute_difference_as_percent_of_the_mean_size": 1.1, "mean_absolute_difference_in_changes_between_members_as_percent_of_their_mean_size": 6.2}, "RPBE against r²SCAN": {"on_each_member's_sign": {"agree": 5, "disagree": 0}, "on_each_pair's_order": {"agree": 6, "disagree": 0, "too_close_to_tell": 4}, "mean_difference": -0.4, "mean_absolute_difference_as_percent_of_the_mean_size": 2.2, "mean_absolute_difference_in_changes_between_members_as_percent_of_their_mean_size": 9.4}}}, {"quantity": "the change in the ballistic conductance along [001], in % of the bare film's", "methods_and_checks": ["Plane-wave DFT in VASP, for perfect, free-standing cuts through the crystal, relaxed in r²SCAN, and scaled to each other method's lattice. The cover has one atom in each repeat of the bare film, or 3.5 per nm². It's perfectly ordered, so it changes the bands but scatters nothing. Its atoms lie 5.1 Å apart, in rows that are 5.6 Å apart and run at 0° to [100] and 90° to [001]. Sizes are nominal. The ballistic conductance counts the open channels at 300 K, and isn't a resistivity. It hasn't been checked against measurements."], "members": [{"member": "Cl", "r²SCAN": -11.0, "PBEsol": -11.0, "RPBE": -10.0}, {"member": "F", "r²SCAN": -9.0, "PBEsol": -9.0, "RPBE": -10.0}, {"member": "H", "r²SCAN": -20.0, "PBEsol": -21.0, "RPBE": -21.0}, {"member": "N", "r²SCAN": -33.0, "PBEsol": -34.0, "RPBE": -36.0}, {"member": "O", "r²SCAN": -24.0, "PBEsol": -23.0, "RPBE": -26.0}], "agreement": {"margin": 3.0, "all methods": {"on_each_member's_sign": {"agree": 5, "disagree": 0}, "on_each_pair's_order": {"agree": 8, "disagree": 0, "too_close_to_tell": 2}}, "PBEsol against r²SCAN": {"on_each_member's_sign": {"agree": 5, "disagree": 0}, "on_each_pair's_order": {"agree": 8, "disagree": 0, "too_close_to_tell": 2}, "mean_difference": -0.2, "mean_absolute_difference_as_percent_of_the_mean_size": 3.1, "mean_absolute_difference_in_changes_between_members_as_percent_of_their_mean_size": 8.2}, "RPBE against r²SCAN": {"on_each_member's_sign": {"agree": 5, "disagree": 0}, "on_each_pair's_order": {"agree": 9, "disagree": 0, "too_close_to_tell": 1}, "mean_difference": -1.2, "mean_absolute_difference_as_percent_of_the_mean_size": 8.2, "mean_absolute_difference_in_changes_between_members_as_percent_of_their_mean_size": 14.8}}}]}